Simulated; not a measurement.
{"material": "Fm-3m PbSe(100) on Fm-3m TbN(100)", "family": "junctions of semiconductors and insulators", "design": {"substrate": "TbN", "film": "PbSe", "fit": 1}, "method": "One abrupt interface between two stoichiometric slabs in vacuum, at 0 K, with the film strained to the substrate. Indices are on the axes of each space group's standard setting. Each crystal was relaxed beforehand in r²SCAN+rVV10 in VASP. The learned potential PET-MAD ranked its faces and endings, and with D3 chose the arrangement, and but for magnetic metals and some other magnets set the film's thinning and inner displacements and each slab's far face, which DFT holds as they are. r²SCAN+rVV10 in our DFT code (PAW, 480 eV, dipole correction) relaxed up to 6 Å on each side of the interface, and the same atoms of each slab alone, for up to three pairs of endings. The values are those of the pair with the highest work of separation less the cost of its two cuts, which is the potential's. Band edges are those of the unstrained bulk crystals in HSE06, plus any spin–orbit shift, lined up by the atoms' potentials in each slab's middle, and followed to the interface along any field there. The spin–orbit shifts of PbSe are HSE06's own, on that build. They're how far the whole zone's edges move, against the mean potential, when the coupling is turned on. The spin–orbit shifts of TbN are from r²SCAN in VASP.", "check_against_measurements": {"summary": "The valence offsets were compared with published measurements on 103 pairs, whatever face was measured, and the conduction offsets on 40, many of them derived from measured gaps. They were 0.91 and 0.93 eV off (root mean square). Half of the valence offsets were within 0.38 eV, but 19 missed by over 1 eV, and the worst by 3.9 eV. Sorted afterwards, those with a face that is said to be made neutral by a partly filled plane, or with a warning of a field, did no better than predicting no change, and those with a gap of over 6 eV were about 1.2 eV off. The work and the dipole are unchecked. About a fifth of the library was added after this comparison: most of its magnets, ordered alloys and semimetals, every crystal of over 24 atoms, and those with Pr, Nd or a noble gas.", "properties": {"valence offset": {"bar": "missed, with a mean error in a change of 0.92 eV, against a bar of 0.35 and 1.76 for predicting no change", "least_change_taken_as_resolved": "0.95 eV"}, "conduction offset": {"bar": "missed, with a mean error in a change of 0.70 eV, against a bar of 0.35 and 1.42 for predicting no change", "least_change_taken_as_resolved": "0.95 eV"}}}, "known_limit": "Where our DFT code holds a lanthanide's 4f shell in the core, it uses pslibrary's PAW files with an added f projector. That projector was set by agreement with VASP, so a repeat in VASP isn't wholly independent. Our DFT code often warns that a k-mesh, which is shifted off Γ, lacks the crystal's symmetry. For 107 bulk crystals with that warning, the HSE06 gaps were within 0.1 eV of VASP's. Its effect on the slabs is untested.", "warnings": ["The 4f electrons of Tb are held in the core, as for a trivalent atom, by pslibrary's PAW files with an added f projector that was set by agreement with VASP.", "Nothing tests how far the two crystals would react in time, or whether this interface could be grown. Other faces, endings or oxygen contents can give very different values."], "caution": "Some of these results are doubtful; see the notes after them.", "substrate": {"formula": "TbN", "space_group": "Fm-3m", "lattice_lengths_A": [4.916, 4.916, 4.916], "face": "(100)", "cells_in_the_ending": 1, "outer_planes_before_relaxing": "TbN, TbN at 2.5 Å", "on_the_relaxed_bare_face": "each element's outermost atom lies at a depth of 0.0 Å for Tb and 0.1 Å for N", "hse06_gap_eV": 0.73, "r2scan_rvv10_gap_without_spin_orbit_coupling_eV": 0.28, "spin_orbit_coupling_included": true, "bare_ionisation_energy_eV": 3.86, "bare_electron_affinity_eV": 3.13}, "film": {"formula": "PbSe", "space_group": "Fm-3m", "lattice_lengths_A": [6.145, 6.145, 6.145], "face": "(100)", "cells_in_the_ending": 1, "outer_planes_before_relaxing": "PbSe, PbSe at 3.1 Å", "on_the_relaxed_bare_face": "each element's outermost atom lies at a depth of 0.0 Å for Se and 0.1 Å for Pb", "note": "The lattice lengths are the unstrained crystal's, and the bare levels the strained film's.", "hse06_gap_eV": 0.15, "r2scan_rvv10_gap_without_spin_orbit_coupling_eV": 0.57, "spin_orbit_coupling_included": true, "bare_ionisation_energy_eV": 4.57, "bare_electron_affinity_eV": 4.42}, "fit": "5 cells of PbSe(100) on 8 of TbN(100), with [031] along [001], in 96.6 Å² and 224 atoms; the film is strained by +1.2% and +1.2% in the plane and −0.1% along its normal", "values": {"valence_offset_eV": 0.11, "conduction_offset_eV": -0.47, "work_of_separation_J_per_m2": 0.71, "shortest_distance_across_A": 2.44, "interface_dipole_eV": 0.82, "alignment": "between types I and II, as the two valence edges are nearly level"}, "standard_errors": {}, "definitions": {"valence_offset_eV": "The film's valence edge less the substrate's.", "conduction_offset_eV": "The film's conduction edge less the substrate's.", "work_of_separation_J_per_m2": "The energy to part the interface into two relaxed slabs, with the film still strained.", "shortest_distance_across_A": "The shortest distance between an atom of the substrate and one of the film.", "interface_dipole_eV": "How far joining raises the film's levels against the substrate's, from where a common vacuum level puts them."}, "search": ["the learned potential PET-MAD, with D3's dispersion, relaxed 32 placings, and has a work of separation of 0.79 J/m² for this one", "TbN ends, before relaxing and in one cell of its face, in TbN, TbN at 2.5 Å", "PbSe ends, before relaxing and in one cell of its face, in PbSe, PbSe at 3.1 Å", "the potential has no spin, and was given Y in place of Tb"], "other_endings": [], "bonding": "shortest distance across 2.44 Å (Pb–N, the film's atom first); contacts within 1.17 times their covalent radii and 0.7 Å of both atoms' shortest: Pb–N 1.0 per nm² at 2.44 Å, Se–Tb 4.1 per nm² at 3.09–3.20 Å, Pb–Tb 6.2 per nm² at 3.41–3.81 Å", "structure": {"cell_A": [[6.952, 6.952, 0.0], [-6.952, 6.952, 0.0], [0.0, 0.0, 57.6]], "symbols": "Tb N Tb N Tb N Tb N Tb N Tb N Tb N Tb N Tb N Tb N Tb N Tb N Tb N Tb N Tb N Tb N Tb N Tb N Tb N Tb N Tb N Tb N Tb N Tb N Tb N Tb N Tb N Tb N Tb N Tb N Tb N Tb N Tb N Tb N Tb N Tb N Tb N Tb N Tb N Tb N Tb N Tb N Tb N Tb N Tb N Tb N Tb N Tb N Tb N Tb N Tb N Tb N Tb N Tb N Tb N Tb N Tb N Tb N Tb N Tb N Tb N Tb N Tb N Tb N Tb N Tb N Tb N Tb N Tb N Tb N Tb N Tb N Pb Se Pb Se Pb Se Pb Se Pb Se Pb Se Pb Se Pb Se Pb Se Pb Se Pb Se Pb Se Pb Se Pb Se Pb Se Pb Se Pb Se Pb Se Pb Se Pb Se Pb Se Pb Se Pb Se Pb Se Pb Se Pb Se Pb Se Pb Se Pb Se Pb Se Pb Se Pb Se Pb Se Pb Se Pb Se Pb Se Pb Se Pb Se Pb Se Pb Se", "substrate_atoms": 144, "positions_from_the_learned_potential_A": [[3.48, 10.43, 6.81], [-1.74, 5.21, 6.84], [-1.73, 5.21, 9.18], [3.47, 10.43, 9.16], [-0.0, 6.95, 11.62], [-1.74, 5.21, 11.62], [-1.74, 5.21, 14.08], [-3.48, 6.95, 14.08], [-3.48, 3.48, 16.54], [-1.74, 5.21, 16.54], [-1.74, 5.21, 19.0], [-0.0, 3.48, 19.0], [-3.48, 3.48, 21.45], [-1.74, 5.21, 21.45], [-1.75, 5.23, 23.9], [3.46, 10.42, 23.9], [3.49, 10.39, 26.26], [-1.81, 5.18, 26.21], [-3.48, 6.95, 6.81], [-1.74, 8.69, 6.84], [-1.73, 8.69, 9.18], [-3.48, 6.95, 9.16], [-0.0, 10.43, 11.62], [-1.74, 8.69, 11.62], [-1.74, 8.69, 14.08], [3.48, 3.48, 14.08], [-3.48, 6.95, 16.54], [-1.74, 8.69, 16.54], [-1.74, 8.69, 19.0], [-0.0, 6.95, 19.0], [-3.48, 6.95, 21.45], [-1.74, 8.69, 21.45], [-1.74, 8.69, 23.95], [-3.47, 6.98, 23.94], [-3.53, 6.91, 26.35], [-1.76, 8.69, 26.51], [-0.0, 13.9, 6.81], [1.73, 1.73, 6.84], [-5.21, 8.69, 9.18], [6.95, 6.95, 9.16], [3.48, 3.48, 11.62], [-5.21, 8.69, 11.62], [1.74, 1.74, 14.08], [-0.0, 3.48, 14.08], [0.0, 0.0, 16.54], [1.74, 1.74, 16.54], [1.74, 1.74, 19.0], [-3.48, 6.95, 19.0], [0.0, 0.0, 21.45], [1.74, 1.74, 21.45], [-5.2, 8.7, 23.9], [-6.94, 6.95, 23.9], [0.01, 0.04, 26.26], [1.71, 1.81, 26.21], [-0.0, 3.47, 6.81], [1.73, 5.21, 6.84], [1.74, 5.21, 9.18], [-0.01, 3.47, 9.16], [3.48, 6.95, 11.62], [1.74, 5.21, 11.62], [1.74, 5.21, 14.08], [-0.0, 6.95, 14.08], [0.0, 3.48, 16.54], [1.74, 5.21, 16.54], [1.74, 5.21, 19.0], [3.48, 3.48, 19.0], [0.0, 3.48, 21.45], [1.74, 5.21, 21.45], [1.74, 5.22, 23.9], [-0.01, 3.49, 23.89], [-0.04, 3.47, 26.24], [1.72, 5.22, 26.2], [-0.0, 6.95, 6.81], [1.73, 8.69, 6.84], [1.74, 8.69, 9.18], [-0.01, 6.95, 9.16], [3.48, 10.43, 11.62], [1.74, 8.69, 11.62], [1.74, 8.69, 14.08], [-0.0, 10.43, 14.08], [0.0, 6.95, 16.54], [1.74, 8.69, 16.54], [1.74, 8.69, 19.0], [3.48, 6.95, 19.0], [0.0, 6.95, 21.45], [1.74, 8.69, 21.45], [1.72, 8.68, 23.92], [-0.03, 6.97, 23.94], [0.04, 6.89, 26.36], [1.77, 8.62, 26.24], [-0.0, 10.43, 6.81], [1.73, 12.16, 6.84], [-5.21, 5.21, 9.18], [-0.01, 10.43, 9.16], [-3.48, 6.95, 11.62], [1.74, 12.17, 11.62], [1.74, 12.17, 14.08], [0.0, 0.0, 14.08], [-0.0, 10.43, 16.54], [-5.21, 5.21, 16.54], [1.74, 12.17, 19.0], [3.48, 10.43, 19.0], [-0.0, 10.43, 21.45], [-5.21, 5.21, 21.45], [1.74, 12.16, 23.9], [-0.01, 10.4, 23.95], [0.06, 10.47, 26.38], [-5.21, 5.21, 26.2], [-3.48, 10.43, 6.81], [5.21, 5.21, 6.84], [-1.73, 12.17, 9.18], [3.47, 3.47, 9.16], [6.95, 6.95, 11.62], [5.21, 5.21, 11.62], [5.21, 5.21, 14.08], [3.48, 6.95, 14.08], [3.48, 3.48, 16.54], [5.21, 5.21, 16.54], [-1.74, 12.17, 19.0], [-0.0, 10.43, 19.0], [3.48, 3.48, 21.45], [5.21, 5.21, 21.45], [-1.72, 12.15, 23.92], [-3.45, 10.42, 23.94], [3.42, 3.53, 26.36], [-1.67, 12.21, 26.24], [3.48, 6.95, 6.81], [5.21, 8.69, 6.84], [-1.73, 1.74, 9.18], [3.47, 6.95, 9.16], [-0.0, 3.48, 11.62], [5.21, 8.69, 11.62], [-1.74, 1.74, 14.08], [-3.48, 3.48, 14.08], [3.48, 6.95, 16.54], [5.21, 8.69, 16.54], [-1.74, 1.74, 19.0], [6.95, 6.95, 19.0], [3.48, 6.95, 21.45], [5.21, 8.69, 21.45], [5.21, 8.68, 23.86], [3.48, 6.94, 23.91], [3.52, 6.95, 26.27], [-1.72, 1.74, 26.12], [3.62, 4.6, 50.76], [2.25, 7.34, 50.79], [2.25, 7.35, 47.91], [3.64, 4.56, 47.89], [3.64, 4.57, 44.69], [2.25, 7.35, 44.69], [2.25, 7.35, 41.63], [3.64, 4.57, 41.63], [3.64, 4.57, 38.56], [2.25, 7.35, 38.56], [2.25, 7.35, 35.49], [3.64, 4.57, 35.49], [3.66, 4.51, 32.39], [2.26, 7.37, 32.32], [2.17, 7.56, 29.43], [3.59, 4.54, 29.35], [0.84, 10.16, 50.76], [-0.53, 12.9, 50.79], [-0.53, 12.91, 47.91], [0.86, 10.12, 47.89], [0.86, 10.13, 44.69], [-0.53, 12.92, 44.69], [-0.53, 12.92, 41.63], [0.86, 10.13, 41.63], [0.86, 10.13, 38.56], [-0.53, 12.92, 38.56], [-0.53, 12.92, 35.49], [0.86, 10.13, 35.49], [0.78, 10.13, 32.41], [-0.54, 12.91, 32.3], [-0.74, 12.78, 29.42], [0.85, 10.2, 29.37], [-4.72, 7.38, 50.76], [0.86, 3.17, 50.79], [0.86, 3.18, 47.91], [-4.7, 7.34, 47.89], [-4.7, 7.35, 44.69], [0.86, 3.18, 44.69], [0.86, 3.18, 41.63], [-4.7, 7.35, 41.63], [-4.7, 7.35, 38.56], [0.86, 3.18, 38.56], [0.86, 3.18, 35.49], [-4.7, 7.35, 35.49], [-4.63, 7.35, 32.37], [0.88, 3.15, 32.29], [1.03, 2.99, 29.46], [-4.66, 7.28, 29.34], [-0.55, 5.99, 50.76], [-1.92, 8.73, 50.79], [-1.92, 8.74, 47.91], [-0.53, 5.95, 47.89], [-0.53, 5.96, 44.69], [-1.92, 8.74, 44.69], [-1.92, 8.74, 41.63], [-0.53, 5.96, 41.63], [-0.53, 5.96, 38.56], [-1.92, 8.74, 38.56], [-1.92, 8.74, 35.49], [-0.53, 5.96, 35.49], [-0.52, 6.05, 32.38], [-1.91, 8.74, 32.43], [-1.84, 8.71, 29.05], [-0.45, 5.99, 29.36], [5.01, 8.77, 50.76], [-3.31, 4.56, 50.79], [-3.31, 4.57, 47.91], [5.03, 8.73, 47.89], [5.03, 8.74, 44.69], [-3.31, 4.57, 44.69], [-3.31, 4.57, 41.63], [5.03, 8.74, 41.63], [5.03, 8.74, 38.56], [-3.31, 4.57, 38.56], [-3.31, 4.57, 35.49], [5.03, 8.74, 35.49], [5.03, 8.74, 32.31], [-3.28, 4.58, 32.31], [-3.13, 4.69, 29.47], [5.01, 8.74, 29.39]], "relaxed_positions_A": [[3.48, 10.43, 6.81], [-1.74, 5.21, 6.84], [-1.73, 5.21, 9.18], [3.47, 10.43, 9.16], [0.0, 6.95, 11.62], [-1.74, 5.21, 11.62], [-1.74, 5.21, 14.08], [-3.48, 6.95, 14.08], [-3.48, 3.48, 16.54], [-1.74, 5.21, 16.54], [-1.74, 5.21, 19.0], [0.0, 3.48, 19.0], [-3.48, 3.48, 21.45], [-1.74, 5.21, 21.45], [-1.75, 5.23, 23.91], [3.46, 10.42, 23.92], [3.49, 10.38, 26.28], [-1.82, 5.19, 26.23], [-3.48, 6.95, 6.81], [-1.74, 8.69, 6.84], [-1.73, 8.69, 9.18], [-3.48, 6.95, 9.16], [0.0, 10.43, 11.62], [-1.74, 8.69, 11.62], [-1.74, 8.69, 14.08], [3.48, 3.48, 14.08], [-3.48, 6.95, 16.54], [-1.74, 8.69, 16.54], [-1.74, 8.69, 19.0], [0.0, 6.95, 19.0], [-3.48, 6.95, 21.45], [-1.74, 8.69, 21.45], [-1.74, 8.69, 23.95], [-3.47, 6.98, 23.96], [-3.54, 6.9, 26.37], [-1.75, 8.69, 26.54], [-0.0, 13.9, 6.81], [1.73, 1.73, 6.84], [-5.21, 8.69, 9.18], [6.95, 6.95, 9.16], [3.48, 3.48, 11.62], [-5.21, 8.69, 11.62], [1.74, 1.74, 14.08], [0.0, 3.48, 14.08], [0.0, 0.0, 16.54], [1.74, 1.74, 16.54], [1.74, 1.74, 19.0], [-3.48, 6.95, 19.0], [0.0, 0.0, 21.45], [1.74, 1.74, 21.45], [-5.19, 8.7, 23.91], [-6.93, 6.95, 23.92], [0.01, 0.05, 26.28], [1.7, 1.83, 26.23], [-0.0, 3.47, 6.81], [1.73, 5.21, 6.84], [1.74, 5.21, 9.18], [-0.01, 3.47, 9.16], [3.48, 6.95, 11.62], [1.74, 5.21, 11.62], [1.74, 5.21, 14.08], [0.0, 6.95, 14.08], [0.0, 3.48, 16.54], [1.74, 5.21, 16.54], [1.74, 5.21, 19.0], [3.48, 3.48, 19.0], [0.0, 3.48, 21.45], [1.74, 5.21, 21.45], [1.74, 5.22, 23.9], [-0.01, 3.49, 23.91], [-0.05, 3.47, 26.26], [1.72, 5.22, 26.21], [-0.0, 6.95, 6.81], [1.73, 8.69, 6.84], [1.74, 8.69, 9.18], [-0.01, 6.95, 9.16], [3.48, 10.43, 11.62], [1.74, 8.69, 11.62], [1.74, 8.69, 14.08], [0.0, 10.43, 14.08], [0.0, 6.95, 16.54], [1.74, 8.69, 16.54], [1.74, 8.69, 19.0], [3.48, 6.95, 19.0], [0.0, 6.95, 21.45], [1.74, 8.69, 21.45], [1.72, 8.68, 23.92], [-0.03, 6.96, 23.96], [0.04, 6.88, 26.38], [1.76, 8.61, 26.27], [-0.0, 10.43, 6.81], [1.73, 12.16, 6.84], [-5.21, 5.21, 9.18], [-0.01, 10.43, 9.16], [-3.48, 6.95, 11.62], [1.74, 12.17, 11.62], [1.74, 12.17, 14.08], [0.0, 0.0, 14.08], [0.0, 10.43, 16.54], [-5.21, 5.21, 16.54], [1.74, 12.17, 19.0], [3.48, 10.43, 19.0], [0.0, 10.43, 21.45], [-5.21, 5.21, 21.45], [1.74, 12.16, 23.9], [-0.01, 10.4, 23.96], [0.07, 10.48, 26.4], [-5.2, 5.2, 26.22], [-3.48, 10.43, 6.81], [5.21, 5.21, 6.84], [-1.73, 12.17, 9.18], [3.47, 3.47, 9.16], [6.95, 6.95, 11.62], [5.21, 5.21, 11.62], [5.21, 5.21, 14.08], [3.48, 6.95, 14.08], [3.48, 3.48, 16.54], [5.21, 5.21, 16.54], [-1.74, 12.17, 19.0], [0.0, 10.43, 19.0], [3.48, 3.48, 21.45], [5.21, 5.21, 21.45], [-1.73, 12.15, 23.92], [-3.45, 10.43, 23.96], [3.41, 3.54, 26.38], [-1.65, 12.2, 26.27], [3.48, 6.95, 6.81], [5.21, 8.69, 6.84], [-1.73, 1.74, 9.18], [3.47, 6.95, 9.16], [0.0, 3.48, 11.62], [5.21, 8.69, 11.62], [-1.74, 1.74, 14.08], [-3.48, 3.48, 14.08], [3.48, 6.95, 16.54], [5.21, 8.69, 16.54], [-1.74, 1.74, 19.0], [6.95, 6.95, 19.0], [3.48, 6.95, 21.45], [5.21, 8.69, 21.45], [5.21, 8.69, 23.86], [3.48, 6.93, 23.93], [3.52, 6.96, 26.29], [-1.72, 1.73, 26.14], [3.63, 4.59, 50.76], [2.26, 7.34, 50.79], [2.26, 7.35, 47.91], [3.65, 4.56, 47.89], [3.65, 4.57, 44.69], [2.26, 7.35, 44.69], [2.26, 7.35, 41.62], [3.65, 4.57, 41.62], [3.65, 4.57, 38.56], [2.26, 7.35, 38.56], [2.26, 7.35, 35.49], [3.65, 4.57, 35.49], [3.66, 4.51, 32.38], [2.25, 7.38, 32.35], [2.16, 7.57, 29.42], [3.59, 4.54, 29.35], [0.85, 10.15, 50.76], [-0.52, 12.9, 50.79], [-0.52, 12.91, 47.91], [0.87, 10.12, 47.89], [0.87, 10.13, 44.69], [-0.52, 12.91, 44.69], [-0.52, 12.91, 41.62], [0.87, 10.13, 41.62], [0.87, 10.13, 38.56], [-0.52, 12.91, 38.56], [-0.52, 12.91, 35.49], [0.87, 10.13, 35.49], [0.79, 10.13, 32.39], [-0.55, 12.9, 32.34], [-0.74, 12.77, 29.41], [0.85, 10.21, 29.38], [-4.71, 7.37, 50.76], [0.87, 3.17, 50.79], [0.87, 3.18, 47.91], [-4.69, 7.34, 47.89], [-4.69, 7.35, 44.69], [0.87, 3.18, 44.69], [0.87, 3.18, 41.62], [-4.69, 7.35, 41.62], [-4.69, 7.35, 38.56], [0.87, 3.18, 38.56], [0.87, 3.18, 35.49], [-4.69, 7.35, 35.49], [-4.63, 7.35, 32.35], [0.88, 3.15, 32.33], [1.03, 2.99, 29.45], [-4.66, 7.28, 29.34], [-0.54, 5.98, 50.76], [-1.91, 8.73, 50.79], [-1.91, 8.74, 47.91], [-0.52, 5.95, 47.89], [-0.52, 5.96, 44.69], [-1.91, 8.74, 44.69], [-1.91, 8.74, 41.62], [-0.52, 5.96, 41.62], [-0.52, 5.96, 38.56], [-1.91, 8.74, 38.56], [-1.91, 8.74, 35.49], [-0.52, 5.96, 35.49], [-0.51, 6.04, 32.37], [-1.91, 8.74, 32.47], [-1.83, 8.71, 28.98], [-0.44, 5.98, 29.36], [5.02, 8.76, 50.76], [-3.3, 4.56, 50.79], [-3.3, 4.57, 47.91], [5.04, 8.73, 47.89], [5.04, 8.74, 44.69], [-3.3, 4.57, 44.69], [-3.3, 4.57, 41.62], [5.04, 8.74, 41.62], [5.04, 8.74, 38.56], [-3.3, 4.57, 38.56], [-3.3, 4.57, 35.49], [5.04, 8.74, 35.49], [5.03, 8.73, 32.31], [-3.28, 4.59, 32.34], [-3.13, 4.7, 29.46], [5.0, 8.74, 29.39]], "largest_force_eV_per_A": 0.065}, "notes_on_the_results": {"warnings": ["Spin–orbit coupling may close or invert PbSe's gap, so its edges may be out by a few tenths of an eV.", "The comparison with measurements had no search of the whole zone, and took every spin–orbit shift from r²SCAN, so it doesn't test how the edges of PbSe are found here."]}, "run_times": ["structure search with the learned potential PET-MAD and D3 (224 atoms): 300 s on 16 vCPUs (AMD EPYC).", "r²SCAN+rVV10 potentials and edges of a bulk crystal in our DFT code, 2 runs (2 atoms): 4 s each on 16 vCPUs (AMD EPYC).", "HSE06 band edges of a bulk crystal in our DFT code (2 atoms): 8 s on 16 vCPUs (AMD EPYC).", "HSE06 band edges of a bulk crystal in our DFT code (2 atoms): 6 s on 16 vCPUs (AMD EPYC).", "r²SCAN+rVV10 relaxation of a slab in our DFT code, 3 runs (80 to 224 atoms): 174 to 990 s each on 16 vCPUs (Intel Xeon).", "r²SCAN+rVV10 single point of a slab in our DFT code, 3 runs (80 to 224 atoms): 37 to 529 s each on 16 vCPUs (AMD EPYC, Intel Xeon).", "HSE06 band edges of TbN, at listed points and over the zone, in our DFT code (2 atoms): 10 s on 16 vCPUs (AMD EPYC).", "HSE06 band edges of PbSe, at listed points and over the zone, in our DFT code (2 atoms): 9 s on 16 vCPUs (Intel Xeon).", "HSE06 band edges of PbSe over the zone, without and with spin–orbit coupling, each started from r²SCAN, in our DFT code (2 atoms): 41 s on 16 vCPUs (Intel Xeon)."]}